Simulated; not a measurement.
{"formula": "Nb12NiGa3", "space_group": "Pmmm", "property": "magnetic ground state among collinear orders", "method": {"name": "r²SCAN", "program": "dft", "known_error": "On metals of V to Ni other than oxides and halides in our tests, it told rightly whether a magnet has a net moment or is an antiferromagnet in 82 of 96, made strong magnets' net moments 14% too large on average, and gave moments to 13 of 22 that have no magnetic order. Its competing phases and elements may have used any of our builds. Put on one zero, their energies agreed within 0.13 meV per atom in nine of ten, but about one magnetic run in fifty ended in another state."}, "notes": ["The moments are spins alone, and a site's is that within a sphere whose radius is about 0.4 of its atom's shortest bond.", "A label such as Nb1 counts that element's sites, in the structure's order.", "Plain r²SCAN's moments in the antiferromagnetic metals that we tested were about right where the measured ones are large, but 1 to 2 μB too high where those are about 2 μB or less. Plain r²SCAN also gives moments, small or large, to many metals that have no magnetic order."], "caution": "Some of these results are doubtful; see the notes after them.", "values": {"magnetic_order": "antiferromagnetic", "kind_of_order_is_decided_in_this_method": false, "net_moment_μB_per_formula_unit": 0.0, "site_moments_μB": {"Nb1": [0.08, -0.08], "Nb3": [0.08, -0.08], "Ni": [0.31, -0.31]}, "list_of_orders": [{"order": "parallel spins", "energy_meV_per_magnetic_atom": 0}, {"order": "the ground state's order (spins opposed in all of the Ni–Ni pairs at 10.31 Å)", "energy_meV_per_magnetic_atom": 3.3}, {"order": "no moments", "energy_meV_per_magnetic_atom": 13.1}]}, "structure": {"cell": {"a": 5.129, "b": 5.134, "c": 10.309}, "sites": [["Nb", "2m", 0, 0.2559, 0], ["Nb", "2n", 0, 0.2463, 0.5], ["Nb", "2s", 0.5, 0, 0.1187], ["Nb", "2s", 0.5, 0, 0.3711], ["Nb", "4x", 0.2529, 0.5, 0.2459], ["Ni", "1f", 0.5, 0.5, 0], ["Ga", "1h", 0.5, 0.5, 0.5], ["Ga", "2q", 0, 0, 0.2518]], "relaxed_in": "r²SCAN", "starting_structure": "a guess, made by putting other elements into a known structure and scaling its cell"}, "ground_state": {"method": "r²SCAN", "program": "dft", "energy_above_hull_meV_per_atom": 48}, "notes_on_the_results": {"notes": ["By their coarse meshes of k-points, the list's energies can be several meV off.", "The magnetic order is undecided, since the lowest states are too close to rank with confidence. One of them has a net moment of 1.1 μB per formula unit, and the values are for another. Spins are parallel out to 10.26 Å, and opposed in all of the Ni–Ni pairs at 10.31 Å and in none at 11.47 Å. The spins form alternating (001) layers, 10.3 Å apart. DFT often gives a metal weak moments that the real one lacks, so this one's may not be real.", "This is the lowest state found from nine collinear starts. The list's distances and energies, per Ni, are from rougher runs with fewer k-points, on the structure relaxed from parallel spins. With the full k-points, and relaxed only where that promised a gain, this state lies 0.5 meV per Ni below parallel spins. Relaxing this order promised next to no gain, so its structure is the one to which the parallel start relaxed."]}}